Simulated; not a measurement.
{"property": "local vibrational modes of a defect", "host": "zinc-blende InP", "formula": "InP", "defect": "O on a site of P", "symbol": "O_P", "charge": "+1", "space_group_of_the_host": "F-43m", "series": ["Local modes of an atom on a site of P in zinc-blende InP", "Local modes of O_P in zinc-blende InP, by charge", "Local modes of O_P(+1) across hosts"], "method": "Every value is calculated by DFT, and not measured, in the plane-wave PAW program VASP 6.6.1, and is in the meta-GGA r²SCAN unless it's under another method's name. The cell has 64 sites, on the lattice of r²SCAN in our DFT code, with a shifted 2×2×2 k-mesh, a cutoff of 500 eV and the PAW files In_d, O_GW_new and P_GW. Its charge has a uniform background, and its forces no correction for that. Each run began with a rough one in PBEsol, from neutral atoms, whose mismatch in charge can set off a BRMIX warning there. The form and spin that it starts from were the lowest at this charge in HSE06, in a search of many sites, shapes and spins in our DFT code, on an earlier build, in which this charge is stable for some Fermi levels. That leaves out states whose carrier spreads into the host's bands. Such a search misses a lower form in about 4% of cases. r²SCAN relaxed that start, and moved the light atom (O#1) by ±0.02 Å along three axes. The other force constants began as the perfect supercell's in r²SCAN, with guessed springs for new bonds. Those that a local mode needs were then calculated, by further moves along it, until at least 95% of it lay along calculated moves. That analysis is by our own code. To compare methods, r²SCAN, the screened hybrid HSE06 and the GGAs PBEsol and RPBE were each set to relax the defect in a cell of 64 sites with one k-point, and to move it there along the highest of those modes, up to three (only the highest of a degenerate set), allowing for a small change in their shape. All keep that one lattice. Each method's own would change its values. There is no dispersion term, spin–orbit coupling, temperature or zero-point expansion of the lattice.", "lab_check": "For modes of heavier atoms, r²SCAN passed a check against 45 measured lines in semiconductors, with none in an oxide. It found no mode for one. Its harmonic values of the rest were 2.0% off on average and 9% at worst, and its changes between defects in one host were 8% off, with the right sign in 269 of the 270 that were over 3%. HSE06 was about 2% off, and PBEsol and RPBE 3 to 4% too low. Over both H and heavier atoms, 45 isotope shifts were 4.6% off. Most of the measured lines were read in abstracts, reviews and tables, and no mode in a gap of the host's bands was among them.", "known_error": "No larger cell was tried in this host. In silicon, a cell of this size with this k-mesh mostly gave wavenumbers up to 3% lower than one of 216 sites, and another structure for H beside Pt or Ag. Harder PAW files at 950 eV changed 115 defects' modes by 0.5% on average and 7% at most. Moving every atom changed three defects' by at most 0.2%. A mode near a band's edge can count as local in one cell and not in another, and one can be missed if it's weakly localised, above all in a gap, or if it lies mostly on a displaced neighbour. Under 1,000 cm⁻¹ HSE06's values, which come from its forces, are now and then rough. ", "definitions": "A local mode here lies outside the perfect crystal's phonon bands (over 1% above their top, or in a gap and 2.5% clear of them), and has at least 30% of its kinetic energy on the light atoms and their neighbours. The defect's other atoms may have modes of their own, which are given apart, and only where they were calculated and lie over 2% above the bands. The point group is that of the atoms within about 3 Å of the defect, to 0.05 Å. Modes that it makes degenerate are given as one, at their mean, since the cell's shape and its k-points can split them, and can lower the point group too. Wavenumbers are harmonic unless they're called anharmonic, and are for each element's commonest isotope. Whether a mode shows in infrared absorption or Raman scattering isn't calculated. A light atom's force constants and own wavenumbers are with every other atom held, along its three principal axes, and aren't lines of a spectrum. Its quartiles are those of the wavenumbers among which its kinetic energy along that axis is shared once all atoms move. Inside the host's bands these are rough, since they rest mostly on the perfect crystal's force constants, and are no sharp lines. A small v is a vacancy.", "structure_in_r²SCAN": {"shape": "One O lies on a 4-fold site of P, with 4 In at 2.37 Å.", "point_group": "Td", "atoms_Å": {"O#1": "0.000 0.000 0.000", "In#2": "1.368 -1.367 1.367", "In#3": "-1.368 -1.367 -1.367", "In#4": "-1.368 1.368 1.367", "In#5": "1.367 1.368 -1.368"}, "largest_force_left_eV/Å": 0.005}, "electrons_in_r²SCAN": {"net_spin_μB": 0, "least_gap_within_one_spin_at_the_k_point_eV": 1.23, "energies_of_other_net_spins_above_it_unrelaxed_with_64_sites_and_one_k_point_eV": {"2 μB": 1.2}}, "top_of_the_host's_phonon_bands_in_r²SCAN": "341 cm⁻¹, from the force constants of a perfect cell of 216 sites. Those lack the long-range field of the longest longitudinal optical waves, which may lie higher, or in a gap. Without that field a gap among the optical bands can also close, and a mode in it then isn't listed.", "local_modes": [{"r²SCAN_wavenumber_cm⁻¹": 258, "degeneracy": 3, "split_in_this_cell_into_cm⁻¹": [258, 258, 257], "lies": "in the gap between the host's phonon bands, from 179 to 295 cm⁻¹", "shares_of_its_kinetic_energy": {"O#1": 0.65}, "isotopes_in_r²SCAN": [{"change": "¹⁸O in place of ¹⁶O at O#1", "wavenumber_cm⁻¹": 247, "shift_cm⁻¹": -10.7}], "by_method_with_64_sites_and_one_k_point_cm⁻¹": {"r²SCAN": 256, "HSE06": 260, "PBEsol": 263, "RPBE": 263}, "methods'_range_as_%_of_their_mean": 2.6}], "light_atoms_in_r²SCAN": [{"atom": "O#1", "neighbours_Å": {"In#2": 2.368, "In#3": 2.369, "In#5": 2.369, "In#4": 2.369}, "principal_axes": [{"axis": "-0.13 0.29 0.95", "force_constant_eV/Å²": 4.32, "own_wavenumber_cm⁻¹": 271, "quartiles_cm⁻¹": [260, 260, 290]}, {"axis": "-0.85 -0.52 0.04", "force_constant_eV/Å²": 4.3, "own_wavenumber_cm⁻¹": 270, "quartiles_cm⁻¹": [260, 260, 290]}, {"axis": "-0.50 0.81 -0.31", "force_constant_eV/Å²": 4.28, "own_wavenumber_cm⁻¹": 270, "quartiles_cm⁻¹": [260, 260, 290]}]}], "bonds_by_method_with_64_sites_and_one_k_point_Å": {"mean from O#1 to In#2, In#3, In#5 and In#4": {"r²SCAN": 2.368, "HSE06": 2.372, "PBEsol": 2.367, "RPBE": 2.378}}, "host_crystal": {"primitive_cell_Å": ["2.9534 -2.9534 0.0000", "-2.9534 0.0000 -2.9533", "2.9534 2.9534 0.0000"], "supercell_matrices": {"64 sites": [[-2, -4, -2], [-2, 0, 2], [-2, 0, -2]]}}, "run_times": ["r²SCAN relaxation, force constants and local modes, in VASP, in the small cell, on a 2×2×2 k-mesh (64 atoms): 3,426 s on 32 vCPUs (AMD EPYC).", "r²SCAN relaxation and displacements, in VASP, in the small cell (64 atoms): 616 s on 16 vCPUs (AMD EPYC).", "HSE06 relaxation and displacements, in VASP, in the small cell (64 atoms): 1,269 s on 32 vCPUs (AMD EPYC).", "PBEsol relaxation and displacements, in VASP, in the small cell (64 atoms): 263 s on 16 vCPUs (AMD EPYC).", "RPBE relaxation and displacements, in VASP, in the small cell (64 atoms): 468 s on 16 vCPUs (AMD EPYC).", "r²SCAN single point at another spin, in VASP, in the small cell (64 atoms): 168 s on 16 vCPUs (AMD EPYC)."]}